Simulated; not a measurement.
{"material": "I4/m Nb₅Te₄(110) on P4mm BaTiO₃(210)", "family": "metals on semiconductors and insulators", "design": {"substrate": "BaTiO3", "film": "Nb5Te4", "fit": 1}, "method": "One abrupt interface between two stoichiometric slabs in vacuum, at 0 K, with the film strained to the substrate. Indices are on the axes of each space group's standard setting. Each crystal was relaxed beforehand in r²SCAN+rVV10 in VASP. The learned potential PET-MAD ranked its faces and endings, and with D3 chose the arrangement, and but for magnetic metals and some other magnets set the film's thinning and inner displacements and each slab's far face, which DFT holds as they are. r²SCAN+rVV10 in our DFT code (PAW, 480 eV, dipole correction) relaxed up to 6 Å on each side of the interface, and the same atoms of each slab alone, for up to three pairs of endings. The values are those of the pair with the highest work of separation less the cost of its two cuts, which is the potential's less what the bare slabs gain in DFT. Band edges are those of the unstrained bulk crystals in HSE06, plus any spin–orbit shift from r²SCAN in VASP, lined up by the atoms' potentials in each slab's middle, and followed to the interface along any field there.", "check_against_measurements": {"summary": "The barriers were compared with published measurements on 249 pairs, whatever face was measured and with a pair's two barriers related by its measured gap, and were 0.45 eV off for electrons and 0.53 for holes (root mean square), with the largest misses on wide gaps. Their differences between two substrates under one metal beat predicting none, though for electrons only narrowly without the gaps of over 5 eV, but those between two metals on one substrate didn't: they were 0.44 eV off against 0.38, though 70% of those measured at 0.2 eV or more had the right sign. The works were compared with those of 62 pairs, mostly from liquid drops on ceramics or glass and then raised by 28% (the median by which the solid metals' calculated surface energies exceed their liquids' measured surface tensions), and were 0.76 J/m² too high on average, most of all on nitrides, SiC and diamond, and their differences were worse than predicting none (1.04 against 0.54 J/m²). The dipole is unchecked. Where two metals' barriers were calculated to differ by 0.65 eV or more, the measured difference was typically a third of that, so a ranking of metals is the calculation's, and may not hold in real contacts. The 25 electron barriers that were calculated at 0.6 eV or less, with 1.5 eV or more for holes, were 0.5 eV too low on average. About a fifth of the library was added after this comparison: most of its magnets, ordered alloys and semimetals, every crystal of over 24 atoms, and those with Pr, Nd or a noble gas. Eleven electron barriers with those metals, seven of them Cr's, were then 0.77 eV off, or 0.43 without Cr on BN, which was 2.2 eV too low. Three more were stopped unfinished.", "properties": {"electron barrier": {"bar": "missed, with an error in a change of substrate of 0.63 eV, against a bar of 0.40 and 1.31 for predicting no change", "least_change_taken_as_resolved": "0.65 eV"}, "hole barrier": {"bar": "missed, with an error in a change of substrate of 0.80 eV, against a bar of 0.40 and 1.71 for predicting no change", "least_change_taken_as_resolved": "0.8 eV"}}, "failed": {"a barrier's change between two metals on one substrate": "an error of 0.44 eV, against a bar of 0.40 and 0.38 for predicting no change", "work of separation": "an error in a change of 1.04 J/m², against a bar of 0.45 and 0.54 for predicting no change"}}, "known_limit": "Against measurements of liquid metals on crystals with a gap, this method's works of separation did worse than predicting no change. They are those of ideal, clean faces, and can be many times the measured ones, above all on diamond, SiC and nitrides.", "warnings": ["Nothing tests how far the two crystals would react in time, or whether this interface could be grown. Other faces, endings or oxygen contents can give very different values."], "caution": "Some of these results are doubtful; see the notes after them.", "substrate": {"formula": "BaTiO3", "space_group": "P4mm", "lattice_lengths_A": [3.976, 3.976, 4.038], "face": "(210)", "cells_in_the_ending": 1, "outer_planes_before_relaxing": "TiO₂, BaO at 0.9 Å, TiO₂ at 1.8 Å, BaO at 2.7 Å", "on_the_relaxed_bare_face": "each element's outermost atom lies at a depth of 0.0 Å for O, 0.4 Å for Ti and 1.1 Å for Ba", "hse06_gap_eV": 3.28, "r2scan_rvv10_gap_without_spin_orbit_coupling_eV": 2.21, "spin_orbit_coupling_included": true, "bare_ionisation_energy_eV": 6.37, "bare_electron_affinity_eV": 3.09}, "film": {"formula": "Nb5Te4", "space_group": "I4/m", "lattice_lengths_A": [10.336, 10.336, 3.685], "face": "(110)", "cells_in_the_ending": 1, "outer_planes_before_relaxing": "NbTe, Te at 0.9 Å, Nb at 2.0 Å, Nb at 2.5 Å", "on_the_relaxed_bare_face": "each element's outermost atom lies at a depth of 0.0 Å for Te and 1.0 Å for Nb", "note": "The lattice lengths are the unstrained crystal's, and the bare levels the strained film's.", "bare_work_function_eV": 4.03}, "fit": "4 cells of Nb₅Te₄(110) on 3 of BaTiO₃(210), with [1-13] along [1-20], in 107.7 Å² and 237 atoms; the film is strained by +3.3% and −3.2% in the plane and +0.2% along its normal", "values": {"electron_barrier_eV": 0.11, "hole_barrier_eV": 3.18, "work_of_separation_J_per_m2": 0.84, "shortest_distance_across_A": 1.85, "interface_dipole_eV": 0.83}, "standard_errors": {"electron_barrier_eV": 0.2, "hole_barrier_eV": 0.2, "interface_dipole_eV": 0.2}, "definitions": {"electron_barrier_eV": "The substrate's conduction edge less the Fermi level.", "hole_barrier_eV": "The Fermi level less the substrate's valence edge.", "work_of_separation_J_per_m2": "The energy to part the interface into two relaxed slabs, with the film still strained.", "shortest_distance_across_A": "The shortest distance between an atom of the substrate and one of the film.", "interface_dipole_eV": "How far joining raises the film's levels against the substrate's, from where a common vacuum level puts them.", "standard_errors": "Rough allowances for tied endings, a field in a slab, charge in r²SCAN's bands or a semimetal's gap on the k-mesh. They aren't statistical, and leave out the method's own error."}, "search": ["the learned potential PET-MAD, with D3's dispersion, relaxed 64 placings of 2 pairs of endings, and has a work of separation of 1.07 J/m² for this one", "BaTiO₃ ends, before relaxing and in one cell of its face, in TiO₂, BaO at 0.9 Å, TiO₂ at 1.8 Å, BaO at 2.7 Å", "Nb₅Te₄ ends, before relaxing and in one cell of its face, in NbTe, Te at 0.9 Å, Nb at 2.0 Å, Nb at 2.5 Å"], "other_endings": ["in the same DFT with BaTiO₃ ending in BaO, TiO₂ at 0.9 Å, BaO at 1.8 Å, TiO₂ at 2.7 Å, which ranks 0.13 J/m² behind: electron barrier 0.15 eV, hole barrier 3.13 eV, dipole +1.84 eV and work of separation 0.72 J/m², with a bare ionisation energy of 5.32 eV for BaTiO₃ and Nb–O nearest across (its joined cell's furthest atom, of O, moved 2.76 Å; less sure, for charge in r²SCAN's own bands, a rearranged joined cell and a rearranged bare slab)"], "bonding": "shortest distance across 1.85 Å (Nb–O, the film's atom first); contacts within 1.17 times their covalent radii and 0.7 Å of both atoms' shortest: Nb–O 2.8 per nm² at 1.85–2.47 Å, Te–Ti 2.8 per nm² at 2.75–3.21 Å, Te–Ba 2.8 per nm² at 3.31–3.91 Å", "structure": {"cell_A": [[0.0, 8.891, 0.0], [-12.114, 0.0, 0.0], [0.0, 0.0, 46.08]], "symbols": "Ba O Ti O O Ba O Ti O O Ba O Ti O O Ba O Ti O O Ba O Ti O O Ba O Ti O O Ba O Ti O O Ba O Ti O O Ba O Ti O O Ba O Ti O O Ba O Ti O O Ba O Ti O O Ba O Ti O O Ba O Ti O O Ba O Ti O O Ba O Ti O O Ba O Ti O O Ba O Ti O O Ba O Ti O O Ba O Ti O O Ba O Ti O O Ba O Ti O O Ba O Ti O O Ba O Ti O O Ba O Ti O O Ba O Ti O O Ba O Ti O O Ba O Ti O O Ba O Ti O O Ba O Ti O O Ba O Ti O O Ba O Ti O O Ba O Ti O O Te Nb Te Nb Nb Nb Te Nb Te Te Nb Te Nb Nb Nb Te Nb Te Te Nb Te Nb Nb Nb Te Nb Te Te Nb Te Nb Nb Nb Te Nb Te Te Nb Te Nb Nb Nb Te Nb Te Te Nb Te Nb Nb Nb Te Nb Te Te Nb Te Nb Nb Nb Te Nb Te Te Nb Te Nb Nb Nb Te Nb Te", "substrate_atoms": 165, "positions_from_the_learned_potential_A": [[-8.1, 5.44, 6.63], [-6.11, 1.15, 6.5], [-6.02, 2.57, 7.48], [-4.11, 2.9, 7.29], [-6.1, 7.04, 7.36], [-8.06, 0.02, 7.93], [-6.12, 4.55, 8.09], [-6.03, 6.31, 9.07], [-4.11, 6.26, 9.1], [-6.1, 1.81, 9.14], [-8.07, 3.61, 10.04], [-6.12, 8.04, 9.98], [-5.96, 0.86, 10.9], [-4.14, 0.89, 10.86], [-6.1, 5.32, 10.9], [-8.06, 7.11, 11.77], [-6.1, 2.67, 11.77], [-5.99, 4.45, 12.66], [-4.12, 4.45, 12.66], [-6.1, 0.0, 12.66], [-8.06, 1.78, 13.55], [-6.1, 6.22, 13.55], [-5.99, 8.0, 14.44], [-4.12, 8.0, 14.44], [-6.1, 3.56, 14.44], [-8.06, 5.33, 15.33], [-6.1, 0.89, 15.33], [-5.99, 2.67, 16.22], [-4.12, 2.67, 16.22], [-6.1, 7.11, 16.22], [-8.06, 0.0, 17.11], [-6.1, 4.45, 17.11], [-5.99, 6.22, 18.0], [-4.12, 6.22, 18.0], [-6.1, 1.78, 18.0], [-8.06, 3.56, 18.89], [-6.1, 8.0, 18.89], [-5.99, 0.89, 19.77], [-4.12, 0.89, 19.77], [-6.1, 5.33, 19.77], [-8.05, 7.17, 20.69], [-6.09, 2.7, 20.7], [-6.01, 4.53, 21.53], [-4.1, 4.43, 21.63], [-6.1, 0.03, 21.49], [-8.06, 1.7, 22.33], [-6.11, 6.19, 22.41], [-5.93, 7.99, 23.5], [-4.05, 7.96, 23.29], [-6.3, 3.57, 23.42], [-8.06, 5.51, 24.43], [-6.03, 0.94, 24.13], [-6.31, 2.55, 24.95], [-5.11, 3.64, 25.79], [-6.03, 7.04, 24.95], [-4.06, 5.44, 6.63], [-2.07, 1.15, 6.5], [-1.98, 2.57, 7.48], [-0.07, 2.9, 7.29], [-2.06, 7.04, 7.36], [-4.03, 0.02, 7.93], [-2.08, 4.55, 8.09], [-1.99, 6.31, 9.07], [-0.08, 6.26, 9.1], [-2.06, 1.81, 9.14], [-4.03, 3.61, 10.04], [-2.08, 8.04, 9.98], [-1.92, 0.86, 10.9], [-0.1, 0.89, 10.86], [-2.07, 5.32, 10.9], [-4.03, 7.11, 11.77], [-2.06, 2.67, 11.77], [-1.95, 4.45, 12.66], [-0.08, 4.45, 12.66], [-2.06, 0.0, 12.66], [-4.03, 1.78, 13.55], [-2.06, 6.22, 13.55], [-1.95, 8.0, 14.44], [-0.08, 8.0, 14.44], [-2.06, 3.56, 14.44], [-4.03, 5.33, 15.33], [-2.06, 0.89, 15.33], [-1.95, 2.67, 16.22], [-0.08, 2.67, 16.22], [-2.06, 7.11, 16.22], [-4.03, 0.0, 17.11], [-2.06, 4.45, 17.11], [-1.95, 6.22, 18.0], [-0.08, 6.22, 18.0], [-2.06, 1.78, 18.0], [-4.03, 3.56, 18.89], [-2.06, 8.0, 18.89], [-1.95, 0.89, 19.77], [-0.08, 0.89, 19.77], [-2.06, 5.33, 19.77], [-4.08, 7.14, 20.66], [-2.07, 2.67, 20.73], [-2.01, 4.5, 21.45], [-0.14, 4.42, 21.6], [-2.06, 8.89, 21.58], [-4.07, 1.76, 22.41], [-2.08, 6.19, 22.49], [-1.97, 8.01, 23.23], [-0.15, 7.99, 23.26], [-2.12, 3.48, 23.6], [-4.02, 5.44, 24.35], [-2.09, 0.76, 24.31], [-1.64, 2.36, 24.92], [-11.99, 2.62, 25.04], [-1.87, 6.59, 25.46], [-0.03, 5.44, 6.63], [-10.15, 1.15, 6.5], [-10.06, 2.57, 7.48], [-8.14, 2.9, 7.29], [-10.14, 7.04, 7.36], [-12.1, 0.02, 7.93], [-10.16, 4.55, 8.09], [-10.07, 6.31, 9.07], [-8.15, 6.26, 9.1], [-10.14, 1.81, 9.14], [-12.1, 3.61, 10.04], [-10.16, 8.04, 9.98], [-10.0, 0.86, 10.9], [-8.17, 0.89, 10.86], [-10.14, 5.32, 10.9], [-12.1, 7.11, 11.77], [-10.14, 2.67, 11.77], [-10.03, 4.45, 12.66], [-8.16, 4.45, 12.66], [-10.14, 0.0, 12.66], [-12.1, 1.78, 13.55], [-10.14, 6.22, 13.55], [-10.03, 8.0, 14.44], [-8.16, 8.0, 14.44], [-10.14, 3.56, 14.44], [-12.1, 5.33, 15.33], [-10.14, 0.89, 15.33], [-10.03, 2.67, 16.22], [-8.16, 2.67, 16.22], [-10.14, 7.11, 16.22], [-12.1, 0.0, 17.11], [-10.14, 4.45, 17.11], [-10.03, 6.22, 18.0], [-8.16, 6.22, 18.0], [-10.14, 1.78, 18.0], [-12.1, 3.56, 18.89], [-10.14, 8.0, 18.89], [-10.03, 0.89, 19.77], [-8.16, 0.89, 19.77], [-10.14, 5.33, 19.77], [-12.06, 7.13, 20.64], [-10.13, 2.72, 20.73], [-9.97, 4.51, 21.5], [-8.16, 4.49, 21.55], [-10.16, 0.03, 21.52], [-12.05, 1.74, 22.33], [-10.14, 6.21, 22.53], [-10.05, 8.0, 23.49], [-8.22, 7.96, 23.39], [-9.95, 3.63, 23.53], [-12.11, 5.38, 24.08], [-10.06, 0.98, 24.11], [-10.04, 2.51, 24.95], [-8.12, 2.55, 25.54], [-10.45, 7.48, 25.24], [-2.53, 7.03, 39.58], [-5.86, 2.1, 38.87], [-3.08, 1.56, 38.73], [-1.38, 8.61, 37.44], [-1.56, 5.76, 36.92], [-4.76, 0.67, 36.54], [-3.05, 7.71, 35.3], [-0.29, 7.2, 34.78], [-3.55, 2.18, 34.47], [-1.01, 8.1, 32.24], [-4.27, 3.08, 31.93], [-4.55, 0.35, 31.48], [-2.89, 7.4, 30.16], [-2.87, 4.67, 29.77], [-3.35, 1.72, 29.3], [-1.46, 8.8, 28.05], [-1.49, 6.2, 27.27], [-5.01, 0.86, 27.13], [-11.61, 0.36, 39.58], [-2.83, 4.32, 38.87], [-0.06, 3.78, 38.73], [-10.46, 1.94, 37.44], [-10.64, 7.99, 36.92], [-1.73, 2.89, 36.54], [-0.02, 1.04, 35.3], [-9.38, 0.53, 34.78], [-0.52, 4.41, 34.47], [-10.1, 1.43, 32.24], [-1.24, 5.3, 31.93], [-1.52, 2.6, 31.35], [-11.86, 0.74, 30.2], [-0.02, 6.79, 29.75], [-0.03, 3.9, 29.26], [-10.59, 1.85, 27.9], [-10.95, 7.88, 27.29], [-2.09, 3.4, 27.32], [-8.58, 2.58, 39.58], [-11.91, 6.55, 38.87], [-9.14, 6.0, 38.73], [-7.44, 4.16, 37.44], [-7.62, 1.32, 36.92], [-10.82, 5.11, 36.54], [-9.11, 3.26, 35.3], [-6.35, 2.75, 34.78], [-9.61, 6.63, 34.47], [-7.07, 3.65, 32.24], [-10.32, 7.53, 31.93], [-10.61, 4.82, 31.41], [-9.03, 2.85, 30.14], [-9.08, 0.09, 29.69], [-9.46, 6.21, 29.19], [-7.6, 4.38, 28.21], [-7.75, 1.69, 27.61], [-10.95, 5.1, 27.08], [-5.56, 4.8, 39.58], [-8.89, 8.77, 38.87], [-6.11, 8.22, 38.73], [-4.41, 6.38, 37.44], [-4.59, 3.54, 36.92], [-7.79, 7.34, 36.54], [-6.08, 5.48, 35.3], [-3.32, 4.98, 34.78], [-6.58, 8.85, 34.47], [-4.04, 5.87, 32.24], [-7.3, 0.86, 31.93], [-7.59, 7.03, 31.3], [-5.7, 5.17, 30.19], [-6.17, 2.22, 29.82], [-6.08, 8.36, 29.27], [-4.42, 6.43, 27.95], [-4.92, 3.61, 27.84], [-8.01, 7.81, 27.23]], "relaxed_positions_A": [[-8.1, 5.44, 6.63], [-6.11, 1.15, 6.5], [-6.02, 2.57, 7.48], [-4.11, 2.9, 7.29], [-6.1, 7.04, 7.36], [-8.06, 0.02, 7.93], [-6.12, 4.55, 8.09], [-6.03, 6.31, 9.07], [-4.11, 6.26, 9.1], [-6.1, 1.81, 9.14], [-8.07, 3.61, 10.04], [-6.12, 8.04, 9.98], [-5.96, 0.86, 10.9], [-4.14, 0.89, 10.86], [-6.1, 5.32, 10.9], [-8.06, 7.11, 11.77], [-6.1, 2.67, 11.77], [-5.99, 4.45, 12.66], [-4.12, 4.45, 12.66], [-6.1, 0.0, 12.66], [-8.06, 1.78, 13.55], [-6.1, 6.22, 13.55], [-5.99, 8.0, 14.44], [-4.12, 8.0, 14.44], [-6.1, 3.56, 14.44], [-8.06, 5.33, 15.33], [-6.1, 0.89, 15.33], [-5.99, 2.67, 16.22], [-4.12, 2.67, 16.22], [-6.1, 7.11, 16.22], [-8.06, 0.0, 17.11], [-6.1, 4.45, 17.11], [-5.99, 6.22, 18.0], [-4.12, 6.22, 18.0], [-6.1, 1.78, 18.0], [-8.06, 3.56, 18.89], [-6.1, 8.0, 18.89], [-5.99, 0.89, 19.77], [-4.12, 0.89, 19.77], [-6.1, 5.33, 19.77], [-8.04, 7.16, 20.69], [-6.1, 2.69, 20.68], [-6.01, 4.51, 21.57], [-4.1, 4.42, 21.64], [-6.08, 0.04, 21.47], [-8.06, 1.7, 22.34], [-6.09, 6.17, 22.43], [-5.98, 8.0, 23.52], [-4.05, 7.97, 23.31], [-6.26, 3.54, 23.45], [-8.04, 5.51, 24.52], [-6.06, 0.94, 24.14], [-6.36, 2.54, 25.02], [-5.31, 3.74, 25.92], [-6.04, 7.06, 24.97], [-4.06, 5.44, 6.63], [-2.07, 1.15, 6.5], [-1.98, 2.57, 7.48], [-0.07, 2.9, 7.29], [-2.06, 7.04, 7.36], [-4.03, 0.02, 7.93], [-2.08, 4.55, 8.09], [-1.99, 6.31, 9.07], [-0.08, 6.26, 9.1], [-2.06, 1.81, 9.14], [-4.03, 3.61, 10.04], [-2.08, 8.04, 9.98], [-1.92, 0.86, 10.9], [-0.1, 0.89, 10.86], [-2.07, 5.32, 10.9], [-4.03, 7.11, 11.77], [-2.06, 2.67, 11.77], [-1.95, 4.45, 12.66], [-0.08, 4.45, 12.66], [-2.06, 0.0, 12.66], [-4.03, 1.78, 13.55], [-2.06, 6.22, 13.55], [-1.95, 8.0, 14.44], [-0.08, 8.0, 14.44], [-2.06, 3.56, 14.44], [-4.03, 5.33, 15.33], [-2.06, 0.89, 15.33], [-1.95, 2.67, 16.22], [-0.08, 2.67, 16.22], [-2.06, 7.11, 16.22], [-4.03, 0.0, 17.11], [-2.06, 4.45, 17.11], [-1.95, 6.22, 18.0], [-0.08, 6.22, 18.0], [-2.06, 1.78, 18.0], [-4.03, 3.56, 18.89], [-2.06, 8.0, 18.89], [-1.95, 0.89, 19.77], [-0.08, 0.89, 19.77], [-2.06, 5.33, 19.77], [-4.1, 7.14, 20.68], [-2.08, 2.66, 20.74], [-2.01, 4.49, 21.47], [-0.15, 4.41, 21.64], [-2.06, 8.89, 21.58], [-4.09, 1.75, 22.44], [-2.09, 6.18, 22.52], [-2.0, 8.02, 23.21], [-0.16, 7.98, 23.29], [-2.15, 3.48, 23.71], [-4.07, 5.44, 24.4], [-2.08, 0.78, 24.33], [-1.65, 2.36, 25.01], [-11.99, 2.63, 25.13], [-1.94, 6.5, 25.68], [-0.03, 5.44, 6.63], [-10.15, 1.15, 6.5], [-10.06, 2.57, 7.48], [-8.14, 2.9, 7.29], [-10.14, 7.04, 7.36], [-12.1, 0.02, 7.93], [-10.16, 4.55, 8.09], [-10.07, 6.31, 9.07], [-8.15, 6.26, 9.1], [-10.14, 1.81, 9.14], [-12.1, 3.61, 10.04], [-10.16, 8.04, 9.98], [-10.0, 0.86, 10.9], [-8.17, 0.89, 10.86], [-10.14, 5.32, 10.9], [-12.1, 7.11, 11.77], [-10.14, 2.67, 11.77], [-10.03, 4.45, 12.66], [-8.16, 4.45, 12.66], [-10.14, 0.0, 12.66], [-12.1, 1.78, 13.55], [-10.14, 6.22, 13.55], [-10.03, 8.0, 14.44], [-8.16, 8.0, 14.44], [-10.14, 3.56, 14.44], [-12.1, 5.33, 15.33], [-10.14, 0.89, 15.33], [-10.03, 2.67, 16.22], [-8.16, 2.67, 16.22], [-10.14, 7.11, 16.22], [-12.1, 0.0, 17.11], [-10.14, 4.45, 17.11], [-10.03, 6.22, 18.0], [-8.16, 6.22, 18.0], [-10.14, 1.78, 18.0], [-12.1, 3.56, 18.89], [-10.14, 8.0, 18.89], [-10.03, 0.89, 19.77], [-8.16, 0.89, 19.77], [-10.14, 5.33, 19.77], [-12.06, 7.13, 20.65], [-10.15, 2.7, 20.71], [-9.97, 4.52, 21.5], [-8.15, 4.45, 21.56], [-10.17, 0.05, 21.48], [-12.04, 1.73, 22.36], [-10.15, 6.18, 22.39], [-9.99, 7.93, 23.45], [-8.13, 7.95, 23.28], [-9.97, 3.58, 23.58], [-12.12, 5.4, 24.15], [-10.06, 0.9, 24.17], [-10.05, 2.45, 24.99], [-8.17, 2.6, 25.58], [-10.19, 7.03, 24.91], [-2.71, 7.03, 39.88], [-6.04, 2.11, 39.18], [-3.27, 1.56, 39.04], [-1.56, 8.61, 37.74], [-1.74, 5.77, 37.23], [-4.95, 0.67, 36.84], [-3.23, 7.71, 35.6], [-0.48, 7.21, 35.08], [-3.74, 2.19, 34.78], [-1.2, 8.1, 32.54], [-4.45, 3.09, 32.24], [-4.74, 0.37, 31.71], [-3.17, 7.3, 30.44], [-3.12, 4.58, 29.98], [-3.69, 1.71, 29.46], [-1.71, 8.78, 28.46], [-1.65, 6.21, 27.48], [-5.07, 0.81, 27.14], [-11.8, 0.37, 39.88], [-3.01, 4.33, 39.18], [-0.24, 3.79, 39.04], [-10.65, 1.95, 37.74], [-10.83, 7.99, 37.23], [-1.92, 2.9, 36.84], [-0.21, 1.05, 35.6], [-9.56, 0.54, 35.08], [-0.71, 4.42, 34.78], [-10.28, 1.43, 32.54], [-1.42, 5.31, 32.24], [-1.69, 2.57, 31.47], [-11.88, 0.68, 30.42], [-0.28, 6.7, 30.1], [-0.07, 3.94, 29.52], [-10.65, 1.92, 28.1], [-11.14, 7.97, 28.02], [-2.18, 3.37, 27.52], [-8.77, 2.59, 39.88], [-12.1, 6.55, 39.18], [-9.33, 6.01, 39.04], [-7.62, 4.17, 37.74], [-7.8, 1.33, 37.23], [-11.0, 5.12, 36.84], [-9.29, 3.27, 35.6], [-6.53, 2.76, 35.08], [-9.79, 6.64, 34.78], [-7.26, 3.66, 32.54], [-10.51, 7.53, 32.24], [-10.78, 4.81, 31.77], [-9.25, 2.87, 30.42], [-9.13, 0.16, 29.94], [-9.69, 6.2, 29.53], [-7.79, 4.38, 28.49], [-7.73, 1.69, 27.83], [-11.12, 5.24, 27.3], [-5.74, 4.81, 39.88], [-9.07, 8.78, 39.18], [-6.3, 8.23, 39.04], [-4.59, 6.39, 37.74], [-4.77, 3.55, 37.23], [-7.97, 7.34, 36.84], [-6.26, 5.49, 35.6], [-3.51, 4.98, 35.08], [-6.76, 8.86, 34.78], [-4.23, 5.88, 32.54], [-7.48, 0.86, 32.24], [-7.72, 7.06, 31.48], [-5.84, 5.17, 30.44], [-6.35, 2.31, 30.12], [-6.19, 8.49, 29.41], [-4.6, 6.41, 28.16], [-5.15, 3.57, 27.98], [-8.28, 7.83, 27.41]], "largest_force_eV_per_A": 0.081}, "notes_on_the_results": {"warnings": ["The Fermi level has reached r²SCAN's own conduction band, whose carriers hold it back, so the barriers are less sure. The edges are read just behind the relaxed atoms.", "The joined cell has rearranged, moving an atom of O in BaTiO₃ by 1.8 Å, and another search could end elsewhere.", "The crystals have begun to react or mix, and the values include that. These atoms have lost at least half of their shortest bonds to their own crystal, and are bonded to the other: 1 O of BaTiO₃ (from Ti to Nb)."]}, "run_times": ["structure search with the learned potential PET-MAD and D3 (237 atoms): 843 s on 16 vCPUs (AMD EPYC).", "r²SCAN+rVV10 potentials and edges of a bulk crystal in our DFT code (5 atoms): 7 s on 16 vCPUs (Intel Xeon).", "HSE06 band edges of a bulk crystal in our DFT code (5 atoms): 14 s on 16 vCPUs (Intel Xeon).", "r²SCAN+rVV10 relaxation of a slab in our DFT code, 5 runs (72 to 237 atoms): 130 to 2,093 s each on 16 vCPUs (AMD EPYC).", "r²SCAN+rVV10 single point of a slab in our DFT code, 2 runs (237 atoms): 512 to 570 s each on 60 vCPUs (AMD EPYC).", "r²SCAN+rVV10 single point of a slab in our DFT code, 3 runs (72 to 165 atoms): 85 to 318 s each on 16 vCPUs (AMD EPYC)."]}